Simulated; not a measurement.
{"material": "P4/nmm AgLaOS(001) on C2/m In₂Si₂O₇(110)", "family": "junctions of semiconductors and insulators", "design": {"substrate": "In2Si2O7", "film": "AgLaOS", "fit": 1}, "method": "One abrupt interface between two stoichiometric slabs in vacuum, at 0 K, with the film strained to the substrate. Indices are on the axes of each space group's standard setting. Each crystal was relaxed beforehand in r²SCAN+rVV10 in VASP. The learned potential PET-MAD ranked its faces and endings, and with D3 chose the arrangement, and but for magnetic metals and some other magnets set the film's thinning and inner displacements and each slab's far face, which DFT holds as they are. r²SCAN+rVV10 in our DFT code (PAW, 480 eV, dipole correction) relaxed up to 6 Å on each side of the interface, and the same atoms of each slab alone, for up to three pairs of endings. The values are those of the pair with the highest work of separation less the cost of its two cuts, which is the potential's less what the bare slabs gain in DFT. That pair's bare film is then compared, by its shape, with a table, made once beforehand, of the substrates that this library's calculations relaxed for the same cut of its face. Here the most like of them lies clearly above the lowest in a cell that tiles this one, of those with no more paired anions. So the film is also started from that lowest slab, strained to fit, and relaxed and run in the same way as the search's. It ends 0.10 J/m² lower, so the work of separation, the film's bare levels and the dipole are that film's. The field that carries the film's band edges to the interface in the joined cell is still fitted with the search's own film. Band edges are those of the unstrained bulk crystals in HSE06, plus any spin–orbit shift, lined up by the atoms' potentials in each slab's middle, and followed to the interface along any field there. The spin–orbit shifts of In₂Si₂O₇ and AgLaOS are from r²SCAN in VASP.", "check_against_measurements": {"summary": "The valence offsets were compared with published measurements on 103 pairs, whatever face was measured, and the conduction offsets on 40, many of them derived from measured gaps. They were 0.91 and 0.93 eV off (root mean square). Half of the valence offsets were within 0.38 eV, but 19 missed by over 1 eV, and the worst by 3.9 eV. Sorted afterwards, those with a face that is said to be made neutral by a partly filled plane, or with a warning of a field, did no better than predicting no change, and those with a gap of over 6 eV were about 1.2 eV off. The work and the dipole are unchecked. About a fifth of the library was added after this comparison: most of its magnets, ordered alloys and semimetals, every crystal of over 24 atoms, and those with Pr, Nd or a noble gas.", "properties": {"valence offset": {"bar": "missed, with a mean error in a change of 0.92 eV, against a bar of 0.35 and 1.76 for predicting no change", "least_change_taken_as_resolved": "0.95 eV"}, "conduction offset": {"bar": "missed, with a mean error in a change of 0.70 eV, against a bar of 0.35 and 1.42 for predicting no change", "least_change_taken_as_resolved": "0.95 eV"}}}, "warnings": ["Nothing tests how far the two crystals would react in time, or whether this interface could be grown. Other faces, endings or oxygen contents can give very different values."], "caution": "Some of these results are doubtful; see the notes after them.", "substrate": {"formula": "In2Si2O7", "space_group": "C2/m", "lattice_lengths_A": [6.643, 8.621, 4.704], "face": "(110)", "cells_in_the_ending": 1, "outer_planes_before_relaxing": "O₂, In at 0.4 Å, Si at 0.9 Å, O at 1.6 Å", "on_the_relaxed_bare_face": "each element's outermost atom lies at a depth of 0.0 Å for O, 0.7 Å for In and 0.9 Å for Si", "hse06_gap_eV": 4.74, "r2scan_rvv10_gap_without_spin_orbit_coupling_eV": 3.6, "spin_orbit_coupling_included": true, "bare_ionisation_energy_eV": 8.71, "bare_electron_affinity_eV": 3.97}, "film": {"formula": "AgLaOS", "space_group": "P4/nmm", "lattice_lengths_A": [4.052, 4.052, 9.009], "face": "(001)", "cells_in_the_ending": 1, "outer_planes_before_relaxing": "Ag, S at 1.7 Å (the cut goes through a plane of Ag₂, and leaves it partly filled, with Ag)", "on_the_relaxed_bare_face": "each element's outermost atom lies at a depth of 0.0 Å for Ag, 0.3 Å for S, 2.6 Å for La and 3.8 Å for O", "note": "The lattice lengths are the unstrained crystal's, and the bare levels the strained film's.", "hse06_gap_eV": 2.39, "r2scan_rvv10_gap_without_spin_orbit_coupling_eV": 1.77, "spin_orbit_coupling_included": true, "bare_ionisation_energy_eV": 5.81, "bare_electron_affinity_eV": 3.42}, "fit": "6 cells of AgLaOS(001) on 4 of In₂Si₂O₇(110), with [1-20] along [001], in 101.5 Å² and 272 atoms; the film is strained by +4.9% and −1.8% in the plane and −1.6% along its normal", "values": {"valence_offset_eV": 3.07, "conduction_offset_eV": 0.72, "work_of_separation_J_per_m2": null, "shortest_distance_across_A": 2.22, "interface_dipole_eV": 0.18, "alignment": "staggered (type II), with the lower conduction edge in In₂Si₂O₇ and the higher valence edge in AgLaOS"}, "standard_errors": {}, "definitions": {"valence_offset_eV": "The film's valence edge less the substrate's.", "conduction_offset_eV": "The film's conduction edge less the substrate's.", "work_of_separation_J_per_m2": "The energy to part the interface into two relaxed slabs, with the film still strained.", "shortest_distance_across_A": "The shortest distance between an atom of the substrate and one of the film.", "interface_dipole_eV": "How far joining raises the film's levels against the substrate's, from where a common vacuum level puts them."}, "search": ["In₂Si₂O₇ ends, before relaxing and in one cell of its face, in O₂, In at 0.4 Å, Si at 0.9 Å, O at 1.6 Å", "AgLaOS ends, before relaxing and in one cell of its face, in Ag, S at 1.7 Å (the cut goes through a plane of Ag₂, and leaves it partly filled, with Ag)"], "other_endings": [], "bonding": "shortest distance across 2.22 Å (Ag–O, the film's atom first); contacts within 1.17 times their covalent radii and 0.7 Å of both atoms' shortest: Ag–O 3.9 per nm² at 2.22–2.35 Å, Ag–In 3.0 per nm² at 2.69–2.81 Å", "structure": {"cell_A": [[-9.408, 0.0, 0.0], [-3.236, -10.784, 0.0], [0.0, 0.0, 51.84]], "symbols": "O O In Si O O O Si In O O O O In Si O O O Si In O O O O In Si O O O Si In O O O O In Si O O O Si In O O O O In Si O O O Si In O O O O In Si O O O Si In O O O O In Si O O O Si In O O O O In Si O O O Si In O O O O In Si O O O Si In O O O O In Si O O O Si In O O O O In Si O O O Si In O O O O In Si O O O Si In O O O O In Si O O O Si In O O O O In Si O O O Si In O O O O In Si O O O Si In O O O O In Si O O O Si In O O Ag S La O O La S Ag Ag S La O O La S Ag Ag S La O O La S Ag Ag S La O O La S Ag Ag S La O O La S Ag Ag S La O O La S Ag Ag S La O O La S Ag Ag S La O O La S Ag Ag S La O O La S Ag Ag S La O O La S Ag Ag S La O O La S Ag Ag S La O O La S Ag", "substrate_atoms": 176, "positions_from_the_learned_potential_A": [[-6.03, -5.01, 6.87], [-9.09, -2.76, 6.65], [-7.7, -1.39, 7.34], [-5.28, -3.75, 7.59], [-6.39, -2.75, 8.34], [-4.32, -4.34, 8.77], [-8.36, -1.13, 9.3], [-8.5, -5.31, 9.95], [-6.91, -2.4, 10.41], [-5.8, -0.57, 10.74], [-7.61, -4.34, 10.91], [-5.49, -3.16, 11.96], [-8.08, -1.48, 11.97], [-6.17, -5.12, 12.4], [-4.57, -2.14, 12.85], [-5.49, -1.01, 13.58], [-8.52, -3.0, 13.99], [-6.86, -4.99, 14.4], [-7.78, -3.86, 15.13], [-6.17, -0.88, 15.58], [-4.27, -4.52, 16.01], [-6.86, -2.84, 16.02], [-4.75, -1.66, 17.14], [-6.61, -5.37, 17.15], [-5.44, -3.62, 17.58], [-8.54, -0.64, 18.03], [-8.72, -4.9, 18.76], [-7.79, -1.5, 19.17], [-6.12, -3.49, 19.58], [-7.05, -2.36, 20.31], [-4.7, -4.77, 20.76], [-8.24, -3.02, 21.19], [-6.12, -1.34, 21.19], [-8.74, -0.13, 22.24], [-5.8, -3.93, 22.44], [-4.71, -2.1, 22.72], [-7.09, -4.58, 23.18], [-7.96, -3.39, 23.88], [-6.59, -5.6, 24.35], [-5.28, -1.79, 24.81], [-6.41, -0.81, 25.51], [-8.67, -3.13, 25.82], [-7.29, -1.76, 26.52], [-4.98, -4.87, 26.3], [-10.73, -5.01, 6.87], [-4.39, -2.76, 6.65], [-3.0, -1.39, 7.34], [-9.99, -3.75, 7.59], [-1.68, -2.75, 8.34], [-9.03, -4.34, 8.77], [-3.66, -1.13, 9.3], [-3.8, -5.31, 9.95], [-2.2, -2.4, 10.41], [-1.1, -0.57, 10.74], [-2.9, -4.34, 10.91], [-10.19, -3.16, 11.96], [-3.37, -1.48, 11.97], [-10.88, -5.12, 12.4], [-9.27, -2.14, 12.85], [-0.78, -1.01, 13.58], [-3.82, -3.0, 13.99], [-2.15, -4.99, 14.4], [-3.08, -3.86, 15.13], [-1.47, -0.88, 15.58], [-8.97, -4.52, 16.01], [-2.15, -2.84, 16.02], [-9.46, -1.66, 17.14], [-1.9, -5.37, 17.15], [-10.14, -3.62, 17.58], [-3.83, -0.64, 18.03], [-4.02, -4.9, 18.76], [-3.09, -1.5, 19.17], [-1.42, -3.49, 19.58], [-2.34, -2.36, 20.31], [-9.41, -4.77, 20.76], [-3.54, -3.02, 21.19], [-1.42, -1.34, 21.19], [-4.01, -0.14, 22.33], [-10.52, -3.91, 22.44], [-9.4, -2.08, 22.71], [-2.39, -4.55, 23.2], [-3.27, -3.37, 23.91], [-1.85, -5.54, 24.37], [-0.54, -1.77, 24.77], [-1.55, -0.72, 25.56], [-3.98, -3.1, 25.86], [-2.51, -1.68, 26.45], [-9.56, -4.88, 26.3], [-5.29, -10.41, 6.87], [-8.36, -8.15, 6.65], [-6.97, -6.78, 7.34], [-4.55, -9.14, 7.59], [-5.65, -8.14, 8.34], [-3.59, -9.73, 8.77], [-7.63, -6.52, 9.3], [-7.77, -10.7, 9.95], [-6.17, -7.8, 10.41], [-5.07, -5.96, 10.74], [-6.87, -9.73, 10.91], [-4.75, -8.55, 11.96], [-7.34, -6.87, 11.97], [-5.44, -10.51, 12.4], [-3.83, -7.53, 12.85], [-4.75, -6.4, 13.58], [-7.79, -8.39, 13.99], [-6.12, -10.38, 14.4], [-7.05, -9.25, 15.13], [-5.44, -6.27, 15.58], [-3.54, -9.91, 16.01], [-6.12, -8.23, 16.02], [-4.02, -7.05, 17.14], [-5.87, -10.76, 17.15], [-4.7, -9.01, 17.58], [-7.8, -6.03, 18.03], [-7.99, -10.29, 18.76], [-7.06, -6.89, 19.17], [-5.39, -8.88, 19.58], [-6.31, -7.75, 20.31], [-3.97, -10.16, 20.76], [-7.51, -8.41, 21.19], [-5.39, -6.73, 21.19], [-7.98, -5.54, 22.22], [-5.08, -9.3, 22.42], [-3.95, -7.49, 22.72], [-6.34, -9.92, 23.24], [-7.22, -8.72, 23.9], [-2.51, -0.0, 24.48], [-4.43, -7.08, 24.77], [-5.58, -6.14, 25.48], [-7.9, -8.45, 25.85], [-6.39, -7.14, 26.51], [-3.91, -10.38, 26.37], [-10.0, -10.41, 6.87], [-3.65, -8.15, 6.65], [-2.26, -6.78, 7.34], [-9.25, -9.14, 7.59], [-10.36, -8.14, 8.34], [-8.29, -9.73, 8.77], [-2.92, -6.52, 9.3], [-12.47, -10.7, 9.95], [-10.88, -7.8, 10.41], [-9.77, -5.96, 10.74], [-11.58, -9.73, 10.91], [-9.46, -8.55, 11.96], [-2.64, -6.87, 11.97], [-10.14, -10.51, 12.4], [-8.54, -7.53, 12.85], [-9.46, -6.4, 13.58], [-3.09, -8.39, 13.99], [-10.83, -10.38, 14.4], [-11.75, -9.25, 15.13], [-10.14, -6.27, 15.58], [-8.24, -9.91, 16.01], [-10.83, -8.23, 16.02], [-8.72, -7.05, 17.14], [-10.58, -10.76, 17.15], [-9.41, -9.01, 17.58], [-3.1, -6.03, 18.03], [-3.29, -10.29, 18.76], [-2.35, -6.89, 19.17], [-10.09, -8.88, 19.58], [-11.02, -7.75, 20.31], [-8.67, -10.16, 20.76], [-2.8, -8.41, 21.19], [-10.09, -6.73, 21.19], [-3.28, -5.53, 22.26], [-9.78, -9.33, 22.47], [-8.67, -7.49, 22.7], [-11.08, -9.96, 23.22], [-11.94, -8.78, 23.95], [-7.36, -0.27, 24.33], [-9.12, -7.08, 24.76], [-10.24, -6.12, 25.48], [-3.19, -8.43, 25.94], [-11.05, -7.12, 26.47], [-8.97, -10.28, 26.19], [-9.56, -3.64, 45.19], [-2.0, -4.52, 44.03], [-8.53, -5.42, 42.39], [-9.57, -3.62, 41.23], [-10.38, -6.32, 41.2], [-2.0, -4.52, 40.0], [-8.53, -5.42, 38.48], [-9.56, -3.62, 36.77], [-10.37, -6.32, 36.77], [-1.99, -4.52, 35.07], [-8.54, -5.42, 33.54], [-9.56, -3.63, 32.4], [-10.39, -6.32, 32.33], [-1.99, -4.5, 31.16], [-8.45, -5.43, 29.63], [-10.36, -6.39, 28.58], [-3.83, -5.44, 45.19], [-5.68, -6.32, 44.03], [-2.8, -7.22, 42.39], [-3.83, -5.42, 41.23], [-4.64, -8.12, 41.2], [-5.67, -6.32, 40.0], [-2.8, -7.22, 38.48], [-3.83, -5.42, 36.77], [-4.64, -8.11, 36.77], [-5.67, -6.32, 35.07], [-2.8, -7.22, 33.54], [-3.82, -5.42, 32.37], [-4.65, -8.12, 32.36], [-5.68, -6.33, 31.17], [-3.02, -7.37, 29.51], [-4.9, -7.87, 28.13], [-7.5, -7.24, 45.19], [-9.35, -8.12, 44.03], [-6.48, -9.01, 42.39], [-7.51, -7.22, 41.23], [-8.32, -9.91, 41.2], [-9.35, -8.12, 40.0], [-6.48, -9.02, 38.48], [-7.51, -7.22, 36.77], [-8.31, -9.91, 36.77], [-9.34, -8.12, 35.07], [-6.48, -9.01, 33.54], [-7.5, -7.22, 32.41], [-8.31, -9.91, 32.39], [-9.33, -8.13, 31.17], [-6.6, -9.0, 29.63], [-8.37, -9.81, 28.29], [-11.18, -9.04, 45.19], [-3.62, -9.91, 44.03], [-6.92, -0.03, 42.39], [-11.18, -9.01, 41.23], [-8.76, -0.93, 41.2], [-3.61, -9.91, 40.0], [-6.92, -0.03, 38.48], [-11.18, -9.01, 36.77], [-8.75, -0.92, 36.77], [-3.61, -9.92, 35.07], [-6.92, -0.03, 33.54], [-11.19, -9.0, 32.4], [-8.75, -0.93, 32.39], [-3.6, -9.93, 31.14], [-10.16, -10.78, 29.75], [-8.76, -0.7, 28.24], [-2.21, -0.05, 45.19], [-4.06, -0.93, 44.03], [-1.18, -1.82, 42.39], [-2.22, -0.03, 41.23], [-3.03, -2.72, 41.2], [-4.05, -0.93, 40.0], [-1.18, -1.83, 38.48], [-2.21, -0.03, 36.77], [-3.02, -2.72, 36.77], [-4.05, -0.93, 35.07], [-1.18, -1.82, 33.54], [-2.22, -0.03, 32.38], [-3.02, -2.72, 32.36], [-4.07, -0.91, 31.17], [-1.01, -1.85, 29.69], [-2.97, -2.6, 28.43], [-5.89, -1.85, 45.19], [-7.74, -2.72, 44.03], [-4.86, -3.62, 42.39], [-5.89, -1.83, 41.23], [-6.7, -4.52, 41.2], [-7.73, -2.72, 40.0], [-4.86, -3.62, 38.48], [-5.89, -1.82, 36.77], [-6.69, -4.52, 36.77], [-7.73, -2.73, 35.07], [-4.86, -3.62, 33.54], [-5.88, -1.83, 32.39], [-6.69, -4.52, 32.35], [-7.74, -2.7, 31.12], [-4.77, -3.59, 29.58], [-6.51, -4.84, 28.27]], "relaxed_positions_A": [[-6.03, -5.01, 6.87], [-9.09, -2.76, 6.65], [-7.7, -1.39, 7.34], [-5.28, -3.75, 7.59], [-6.39, -2.75, 8.34], [-4.32, -4.34, 8.77], [-8.36, -1.13, 9.3], [-8.5, -5.31, 9.95], [-6.91, -2.4, 10.41], [-5.8, -0.57, 10.74], [-7.61, -4.34, 10.91], [-5.49, -3.16, 11.96], [-8.08, -1.48, 11.97], [-6.17, -5.12, 12.4], [-4.57, -2.14, 12.85], [-5.49, -1.01, 13.58], [-8.52, -3.0, 13.99], [-6.86, -4.99, 14.4], [-7.78, -3.86, 15.13], [-6.17, -0.88, 15.58], [-4.27, -4.52, 16.01], [-6.86, -2.84, 16.02], [-4.75, -1.66, 17.14], [-6.61, -5.37, 17.15], [-5.44, -3.62, 17.58], [-8.54, -0.64, 18.03], [-8.72, -4.9, 18.76], [-7.79, -1.5, 19.17], [-6.12, -3.49, 19.58], [-7.05, -2.36, 20.31], [-4.7, -4.77, 20.76], [-8.24, -3.02, 21.19], [-6.12, -1.34, 21.19], [-8.74, -0.14, 22.19], [-5.81, -3.91, 22.41], [-4.68, -2.1, 22.76], [-7.07, -4.6, 23.17], [-7.95, -3.45, 23.9], [-6.53, -5.68, 24.25], [-5.21, -1.76, 24.82], [-6.41, -0.83, 25.46], [-8.64, -3.16, 25.87], [-7.24, -1.79, 26.48], [-5.03, -4.83, 26.24], [-10.73, -5.01, 6.87], [-4.39, -2.76, 6.65], [-3.0, -1.39, 7.34], [-9.99, -3.75, 7.59], [-1.68, -2.75, 8.34], [-9.03, -4.34, 8.77], [-3.66, -1.13, 9.3], [-3.8, -5.31, 9.95], [-2.2, -2.4, 10.41], [-1.1, -0.57, 10.74], [-2.9, -4.34, 10.91], [-10.19, -3.16, 11.96], [-3.37, -1.48, 11.97], [-10.88, -5.12, 12.4], [-9.27, -2.14, 12.85], [-0.78, -1.01, 13.58], [-3.82, -3.0, 13.99], [-2.15, -4.99, 14.4], [-3.08, -3.86, 15.13], [-1.47, -0.88, 15.58], [-8.97, -4.52, 16.01], [-2.15, -2.84, 16.02], [-9.46, -1.66, 17.14], [-1.9, -5.37, 17.15], [-10.14, -3.62, 17.58], [-3.83, -0.64, 18.03], [-4.02, -4.9, 18.76], [-3.09, -1.5, 19.17], [-1.42, -3.49, 19.58], [-2.34, -2.36, 20.31], [-9.41, -4.77, 20.76], [-3.54, -3.02, 21.19], [-1.42, -1.34, 21.19], [-3.99, -0.15, 22.29], [-10.52, -3.9, 22.41], [-9.37, -2.09, 22.75], [-2.38, -4.57, 23.19], [-3.26, -3.41, 23.93], [-1.82, -5.64, 24.27], [-0.5, -1.81, 24.79], [-1.52, -0.73, 25.53], [-3.94, -3.09, 25.91], [-2.53, -1.61, 26.43], [-9.66, -4.85, 26.25], [-5.29, -10.41, 6.87], [-8.36, -8.15, 6.65], [-6.97, -6.78, 7.34], [-4.55, -9.14, 7.59], [-5.65, -8.14, 8.34], [-3.59, -9.73, 8.77], [-7.63, -6.52, 9.3], [-7.77, -10.7, 9.95], [-6.17, -7.8, 10.41], [-5.07, -5.96, 10.74], [-6.87, -9.73, 10.91], [-4.75, -8.55, 11.96], [-7.34, -6.87, 11.97], [-5.44, -10.51, 12.4], [-3.83, -7.53, 12.85], [-4.75, -6.4, 13.58], [-7.79, -8.39, 13.99], [-6.12, -10.38, 14.4], [-7.05, -9.25, 15.13], [-5.44, -6.27, 15.58], [-3.54, -9.91, 16.01], [-6.12, -8.23, 16.02], [-4.02, -7.05, 17.14], [-5.87, -10.76, 17.15], [-4.7, -9.01, 17.58], [-7.8, -6.03, 18.03], [-7.99, -10.29, 18.76], [-7.06, -6.89, 19.17], [-5.39, -8.88, 19.58], [-6.31, -7.75, 20.31], [-3.97, -10.16, 20.76], [-7.51, -8.41, 21.19], [-5.39, -6.73, 21.19], [-7.97, -5.55, 22.18], [-5.1, -9.27, 22.38], [-3.92, -7.49, 22.75], [-6.32, -9.94, 23.21], [-7.22, -8.77, 23.91], [-2.43, -0.06, 24.38], [-4.38, -7.08, 24.78], [-5.55, -6.15, 25.45], [-7.89, -8.46, 25.87], [-6.38, -7.13, 26.47], [-3.89, -10.38, 26.33], [-10.0, -10.41, 6.87], [-3.65, -8.15, 6.65], [-2.26, -6.78, 7.34], [-9.25, -9.14, 7.59], [-10.36, -8.14, 8.34], [-8.29, -9.73, 8.77], [-2.92, -6.52, 9.3], [-12.47, -10.7, 9.95], [-10.88, -7.8, 10.41], [-9.77, -5.96, 10.74], [-11.58, -9.73, 10.91], [-9.46, -8.55, 11.96], [-2.64, -6.87, 11.97], [-10.14, -10.51, 12.4], [-8.54, -7.53, 12.85], [-9.46, -6.4, 13.58], [-3.09, -8.39, 13.99], [-10.83, -10.38, 14.4], [-11.75, -9.25, 15.13], [-10.14, -6.27, 15.58], [-8.24, -9.91, 16.01], [-10.83, -8.23, 16.02], [-8.72, -7.05, 17.14], [-10.58, -10.76, 17.15], [-9.41, -9.01, 17.58], [-3.1, -6.03, 18.03], [-3.29, -10.29, 18.76], [-2.35, -6.89, 19.17], [-10.09, -8.88, 19.58], [-11.02, -7.75, 20.31], [-8.67, -10.16, 20.76], [-2.8, -8.41, 21.19], [-10.09, -6.73, 21.19], [-3.27, -5.53, 22.21], [-9.79, -9.33, 22.44], [-8.65, -7.49, 22.73], [-11.07, -10.0, 23.2], [-11.92, -8.84, 23.96], [-7.34, -0.4, 24.2], [-9.06, -7.05, 24.75], [-10.24, -6.13, 25.45], [-3.15, -8.44, 25.98], [-11.01, -7.16, 26.44], [-9.13, -10.22, 26.1], [-9.53, -3.65, 45.22], [-1.97, -4.53, 44.06], [-8.5, -5.43, 42.42], [-9.54, -3.63, 41.26], [-10.35, -6.33, 41.23], [-1.97, -4.53, 40.03], [-8.5, -5.43, 38.51], [-9.53, -3.63, 36.8], [-10.34, -6.32, 36.8], [-1.96, -4.53, 35.1], [-8.51, -5.43, 33.57], [-9.53, -3.64, 32.4], [-10.35, -6.32, 32.32], [-1.95, -4.5, 31.18], [-8.45, -5.39, 29.49], [-10.41, -6.4, 28.59], [-3.8, -5.45, 45.22], [-5.65, -6.33, 44.06], [-2.77, -7.22, 42.42], [-3.8, -5.43, 41.26], [-4.61, -8.13, 41.23], [-5.64, -6.33, 40.03], [-2.77, -7.23, 38.51], [-3.8, -5.43, 36.8], [-4.61, -8.12, 36.8], [-5.64, -6.33, 35.1], [-2.77, -7.22, 33.57], [-3.79, -5.44, 32.35], [-4.63, -8.12, 32.33], [-5.65, -6.33, 31.17], [-3.04, -7.48, 29.35], [-4.97, -7.93, 28.06], [-7.47, -7.25, 45.22], [-9.32, -8.12, 44.06], [-6.45, -9.02, 42.42], [-7.48, -7.23, 41.26], [-8.29, -9.92, 41.23], [-9.32, -8.13, 40.03], [-6.45, -9.02, 38.51], [-7.48, -7.22, 36.8], [-8.28, -9.92, 36.8], [-9.31, -8.13, 35.1], [-6.45, -9.02, 33.57], [-7.48, -7.22, 32.39], [-8.28, -9.92, 32.4], [-9.29, -8.15, 31.18], [-6.67, -9.03, 29.55], [-8.37, -9.81, 28.15], [-11.15, -9.05, 45.22], [-3.59, -9.92, 44.06], [-6.89, -0.03, 42.42], [-11.16, -9.02, 41.26], [-8.73, -0.94, 41.23], [-3.58, -9.92, 40.03], [-6.89, -0.04, 38.51], [-11.15, -9.02, 36.8], [-8.72, -0.93, 36.8], [-3.58, -9.92, 35.1], [-6.89, -0.04, 33.57], [-11.17, -9.01, 32.38], [-8.72, -0.94, 32.39], [-3.56, -9.95, 31.16], [-10.07, -10.8, 29.69], [-8.69, -0.74, 28.2], [-2.18, -0.06, 45.22], [-4.03, -0.94, 44.06], [-1.15, -1.83, 42.42], [-2.19, -0.04, 41.26], [-3.0, -2.73, 41.23], [-4.02, -0.94, 40.03], [-1.15, -1.83, 38.51], [-2.18, -0.03, 36.8], [-2.99, -2.73, 36.8], [-4.02, -0.94, 35.1], [-1.15, -1.83, 33.57], [-2.19, -0.03, 32.36], [-2.99, -2.73, 32.36], [-4.05, -0.93, 31.18], [-0.95, -1.84, 29.63], [-2.86, -2.68, 28.41], [-5.86, -1.86, 45.22], [-7.71, -2.73, 44.06], [-4.83, -3.63, 42.42], [-5.86, -1.83, 41.26], [-6.67, -4.53, 41.23], [-7.7, -2.73, 40.03], [-4.83, -3.63, 38.51], [-5.86, -1.83, 36.8], [-6.66, -4.53, 36.8], [-7.7, -2.74, 35.1], [-4.83, -3.63, 33.57], [-5.85, -1.84, 32.39], [-6.66, -4.53, 32.33], [-7.71, -2.71, 31.13], [-4.72, -3.61, 29.47], [-6.56, -4.66, 28.18]], "largest_force_eV_per_A": 0.048}, "notes_on_the_results": {"warnings": ["AgLaOS's bare levels, and so the dipole, are those of its partly filled plane, and may be far from a real surface's. So may the line-up, where the crystals hardly bond.", "Alone, the slab of AgLaOS has rearranged, moving an atom of S by 2.2 Å. Its bare levels are that slab's, and the work is measured against it.", "The joined cell is the search's own, and wasn't started again from the lower bare film, so it may not be the lowest. A lower one would have a higher work, and could have another line-up and dipole.", "The comparison with measurements had each search's own bare slabs and joined cell, so it doesn't test a work that is found this way.", "The comparison with measurements had no search of the whole zone, and took every spin–orbit shift from r²SCAN, so it doesn't test how the edges of In₂Si₂O₇ are found here."], "why_null": "Values of work_of_separation_J_per_m2 that aren't known to be sound are left out."}, "run_times": ["structure search with the learned potential PET-MAD and D3 (272 atoms): 754 s on 16 vCPUs (AMD EPYC).", "r²SCAN+rVV10 potentials and edges of a bulk crystal in our DFT code, 2 runs (8 to 11 atoms): 7 to 13 s each on 16 vCPUs (AMD EPYC, Intel Xeon).", "HSE06 band edges of a bulk crystal in our DFT code, 2 runs (8 to 11 atoms): 8 to 17 s each on 16 vCPUs (AMD EPYC, Intel Xeon).", "r²SCAN+rVV10 relaxation of a slab in our DFT code, 3 runs (96 to 272 atoms): 116 to 1,184 s each on 16 vCPUs (Intel Xeon).", "r²SCAN+rVV10 single point of a slab in our DFT code, 3 runs (96 to 272 atoms): 56 to 572 s each on 16 vCPUs (AMD EPYC, Intel Xeon).", "r²SCAN+rVV10 relaxation of the film that starts from the table's slab in our DFT code (96 atoms): 125 s on 16 vCPUs (Intel Xeon).", "r²SCAN+rVV10 single point of the film that starts from the table's slab in our DFT code (96 atoms): 65 s on 16 vCPUs (Intel Xeon).", "HSE06 band edges of In₂Si₂O₇, at listed points and over the zone, in our DFT code (11 atoms): 9 s on 16 vCPUs (AMD EPYC).", "HSE06 band edges of AgLaOS, at listed points and over the zone, in our DFT code (8 atoms): 15 s on 16 vCPUs (Intel Xeon)."]}